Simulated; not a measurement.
{"film": "amorphous InGaZnO₄ of low density (5.53 g/cm³)", "defect": "one added F", "series": "Added F atoms in amorphous InGaZnO₄ of low density (5.53 g/cm³), from site to site", "method": "Plane-wave PAW DFT in our DFT code, at the one k-point (¼, ¼, ¼) and at the film's own fixed lattice. r²SCAN found the structures, with the middle of a smooth cutoff at 330 eV in the searches and then at 540 eV. HSE06, DD-PBE0 and HISS are single points at those structures, at 510 eV. DD-PBE0 has 1/ε∞ = 0.292 of exact exchange, by the film's calculated ε∞, and HISS is a double range-separated hybrid. An even number of electrons was relaxed without spin, and then tested for a lower magnetic state in r²SCAN, but not in the hybrids. \"HSE06, relaxed\" is no single point, but has each structure converged again in HSE06. At each charge DFT relaxed starting structures about the site. Where a first round of those gave a form of the wanted sort, with an even number of electrons, a learned potential proposed more. The lowest form of that sort was taken, which needn't be the lowest in the cell. Where hops were searched, it then settled, step by step, into any lower minimum that it reaches with its charge kept, either over less than 0.2 eV or, if that minimum is no hop away, by a way no higher than its lowest hop. The film wasn't annealed about it. Only the ion F⁻ was searched, between the film's atoms or in the place of an O that it pushes out. The first starts lay within about 3.5 Å of the chosen O, and were followed wherever they relaxed to. A hop moves the defect by over 1.5 Å, or changes which anions are bonded to each other. It keeps its charge all the way, and in r²SCAN has a barrier back of at least 0.15 eV. Ways on which the charge leaves for a band weren't aimed at, and don't count. A move of under 2.5 Å counts only if the ion both loses a metal and gains one. Changing places with an O was hardly searched. A hop may only cross the void that it's in, and leaving that can take several times as much, so the lowest doesn't show how mobile it is. A hop's barrier is r²SCAN's highest saddle over the start, with no zero-point energy or correction for images. Where it has several, those within 0.1 eV of that one were tested too, and some lower ones, as where its prefactor is large. Its rate adds the waiting time over any of them that lengthens the wait by a quarter or more in some method. An untested one may still be the slowest. A rate is along that one way, and counts no time in any minimum but the start. A hop's end may fall further. A single hop may be undone, so these aren't the activation energies of diffusion. Climbing-image nudged elastic bands (NEBs) ran towards the likeliest neighbouring minima. A saddle was sought at each hump, and any that converged was relaxed down both sides, until saddles, or NEBs with no hump, joined the two ends, or a few rounds had run. The lowest hops found are given, with each sort of end in turn. Rates are from harmonic transition-state theory with quantum modes and no thermal expansion, times Skodje and Truhlar's tunnelling factor for a parabolic barrier. A prefactor is one saddle's rate divided by exp(−barrier/kT), so it includes the zero-point energy, which the barrier leaves out. Every method's rate has r²SCAN's prefactor, in which any other mode within 15 cm⁻¹ of zero counts as 15. The modes are the whole cell's, at the lower cutoff. Structures and charges are r²SCAN's. A way that was still unjoined after a few rounds of NEBs was dropped, unless those put it under every joined hop, in which case more were run. In, Ga and Zn count as bonded to O, F or N within 2.65, 2.35 and 2.5 Å, and to Cl within 0.35 more. Two anions are bonded within 2.1 Å, or 2.3 with Cl. A metal's count of O leaves out an added O₂. Its bond to O is broken or made if it passes that length by 0.15 Å on both sides.", "film's_making": "The film is modelled by 8 cubic, periodic and stoichiometric cells of 168 atoms, with no surface and no hydrogen of their own. A learned potential cooled each from a melt, at 10 K/ps from 1,900 to 700 K, in a swollen box that it then released, which left it less dense, with wider voids. r²SCAN relaxed the cells to zero pressure, though a cube keeps a shear stress of about 1 GPa, and aged them: it put a vacancy (neutral, and +2) or a proton at each O, or a hydride beside each metal atom, relaxed, undid that and relaxed again, and kept any form that was over 0.04 eV lower with no O–O or metal–metal bond. A wider search can still find lower ones. A sputtered or ALD film isn't made so, and its structure may differ.", "known_errors": "At 14 sites of seven such defects in two compositions, r²SCAN's search was repeated with about twice the starts and paths. Two, of F and Cl in an O's place, found lower starts and hadn't ended. Of the others' 14 lowest barriers, eight stayed within 0.05 eV, and six fell, by 3 to 23%, so a lower hop is often missed. Converged again in cells four times as large, in r²SCAN at the lower cutoff, 13 barriers moved by 0.06 eV (root mean square; 4% of their mean), and one of them by about 20%. Another, which moves 26 atoms, didn't converge there. At the same structures, 94 r²SCAN barriers, none of them O₂'s, differed in VASP by 0.05 eV (root mean square; 4% of their mean), and the oxide ion's by 9%. Against the RPA at the same structures, 131 barriers of F, Cl, N₂ and the oxide ion differed by 8% in r²SCAN, 4% in HSE06, 5% in DD-PBE0 and 14% in HISS (root mean squares, over their mean of 1.3 eV). These defects' prefactors weren't tested, and nor was the harmonic approximation.", "lab_check": "We know of no measured barrier or rate that is surely this defect's, so these values are unchecked.", "cell": {"atoms": "In24 Ga24 Zn24 O96", "side_Å": 13.16, "film's_density_g/cm³": 5.53}, "site": "cell 4, site 130, an O that was chosen at random, apart from its cell's others", "charges": [{"charge": "−1", "start": {"it_is": "a fluoride ion", "its_anions": [{"atom": "F", "its_metals_(and_how_many_O_each_has)": "Ga at 1.94 Å (4 O), In at 2.17 Å (5 O)", "Bader_charge_e": -0.79}]}, "search": "21 relaxations at neighbouring places, 24 NEBs and 20 saddles, some of which may be the same", "hops": [{"hop": "F moves to another place", "its_move_Å": 4.78, "its_metals": {"kept": "none", "lost": "InGa", "gained": "In2Ga"}, "saddles_on_the_way": 2, "film's_change": {"furthest_move": "F by 4.78 Å", "move_over_0.5_Å": "1 F, 1 Zn and 2 O", "bonds_broken": "1 Zn–O", "bonds_made": "2 Zn–O"}, "saddle": {"its_unstable_mode_moves_most": "F", "its_anions": [{"atom": "F", "its_metals_(and_how_many_O_each_has)": "Ga at 1.99 Å (4 O), In at 2.14 Å (5 O), In at 2.32 Å (5 O)", "Bader_charge_e": -0.81}], "atoms_within_3.5_Å_of_the_moving_F_xyz": "F 0.00 0.00 0.00; Ga 0.65 1.48 -1.15; In -1.12 -1.70 0.63; In 1.37 0.42 1.83; O 1.02 2.07 0.58; O -0.74 0.70 -2.24; O 0.42 -1.39 2.14; O -0.14 -2.35 -1.16; O 2.30 0.75 -1.62; O -2.80 -0.96 -0.42; In -0.26 -1.27 -2.88; In -2.99 0.81 -1.45", "imaginary_wavenumber_cm⁻¹": 90}, "end": {"it_is": "a fluoride ion", "its_anions": [{"atom": "F", "its_metals_(and_how_many_O_each_has)": "Ga at 2.04 Å (4 O), In at 2.25 Å (5 O), In at 2.33 Å (5 O)", "Bader_charge_e": -0.8}]}, "end_over_the_start_eV": {"r²SCAN": 0.48, "HSE06": 0.5, "DD-PBE0": 0.47, "HISS": 0.35, "HSE06, relaxed": 0.51}, "barrier_eV": {"r²SCAN": 1.01, "HSE06": 1.02, "DD-PBE0": 0.97, "HISS": 0.84, "HSE06, relaxed": 1.02}, "barrier's_range_across_methods": {"eV": 0.18, "percent_of_their_mean": 19}, "zero-point_change_eV": 0.03, "rates": {"100 °C": {"prefactor_THz": 5.0, "log10_of_the_rate_per_second": {"r²SCAN": -1.0, "HSE06": -1.1, "DD-PBE0": -0.5, "HISS": 1.4, "HSE06, relaxed": -1.1}, "range_in_decades": 2.4}, "250 °C": {"prefactor_THz": 6.2, "log10_of_the_rate_per_second": {"r²SCAN": 3.0, "HSE06": 3.0, "DD-PBE0": 3.4, "HISS": 4.7, "HSE06, relaxed": 3.0}, "range_in_decades": 1.7}, "400 °C": {"prefactor_THz": 6.8, "log10_of_the_rate_per_second": {"r²SCAN": 5.3, "HSE06": 5.2, "DD-PBE0": 5.5, "HISS": 6.6, "HSE06, relaxed": 5.2}, "range_in_decades": 1.4}}}, {"hop": "F moves to another place", "its_move_Å": 5.25, "its_metals": {"kept": "none", "lost": "InGa", "gained": "InZn"}, "saddles_on_the_way": 1, "film's_change": {"furthest_move": "F by 5.25 Å", "move_over_0.5_Å": "1 F, 1 Zn and 2 O", "bonds_broken": "2 Zn–O", "bonds_made": "2 Zn–O"}, "saddle": {"its_unstable_mode_moves_most": "F", "its_anions": [{"atom": "F", "its_metals_(and_how_many_O_each_has)": "Zn at 2.04 Å (4 O), In at 2.20 Å (5 O)", "Bader_charge_e": -0.8}], "atoms_within_3.5_Å_of_the_moving_F_xyz": "F 0.00 0.00 0.00; Zn 1.05 1.42 -1.02; In -1.17 -0.71 -1.72; O 2.38 0.38 0.24; O -2.51 -0.14 -0.07; O -0.90 -2.37 -0.44; O 0.10 0.65 -2.53; Zn 2.16 -1.62 0.55; Ga -2.00 -1.73 0.89; O 0.26 1.43 2.43; Ga 1.88 0.85 2.00; O 0.62 3.08 -0.03; O -1.52 -1.37 2.55; Zn -1.16 0.41 3.20; O 1.06 -2.83 1.64", "imaginary_wavenumber_cm⁻¹": 49}, "end": {"it_is": "a fluoride ion", "its_anions": [{"atom": "F", "its_metals_(and_how_many_O_each_has)": "Zn at 1.93 Å (3 O), In at 2.46 Å (5 O)", "Bader_charge_e": -0.8}]}, "end_over_the_start_eV": {"r²SCAN": 0.71, "HSE06": 0.7, "DD-PBE0": 0.67, "HISS": 0.54, "HSE06, relaxed": 0.7}, "barrier_eV": {"r²SCAN": 1.48, "HSE06": 1.45, "DD-PBE0": 1.39, "HISS": 1.24, "HSE06, relaxed": 1.45}, "barrier's_range_across_methods": {"eV": 0.24, "percent_of_their_mean": 17}, "zero-point_change_eV": 0.04, "rates": {"100 °C": {"prefactor_THz": 2.0, "log10_of_the_rate_per_second": {"r²SCAN": -7.7, "HSE06": -7.2, "DD-PBE0": -6.5, "HISS": -4.4, "HSE06, relaxed": -7.3}, "range_in_decades": 3.3}, "250 °C": {"prefactor_THz": 2.6, "log10_of_the_rate_per_second": {"r²SCAN": -1.8, "HSE06": -1.5, "DD-PBE0": -1.0, "HISS": 0.5, "HSE06, relaxed": -1.6}, "range_in_decades": 2.3}, "400 °C": {"prefactor_THz": 3.0, "log10_of_the_rate_per_second": {"r²SCAN": 1.4, "HSE06": 1.6, "DD-PBE0": 2.0, "HISS": 3.2, "HSE06, relaxed": 1.6}, "range_in_decades": 1.8}}}], "barriers_of_the_other_hops_that_were_found,_in_r²SCAN_at_the_lower_cutoff_eV": [1.67, 1.68, 2.37, 2.46]}], "note_on_the_runs": "A run of rough relaxations has up to four, with the time of all and the steps of the longest.", "run_times": ["rough r²SCAN relaxations of a search, in our DFT code, 6 runs (169 atoms): 203 to 1,675 s each on 4 vCPUs (AMD EPYC, Intel Xeon).", "rough r²SCAN bands, with their saddles and descents, in our DFT code, 24 runs (169 atoms): 542 to 3,666 s each on 4 vCPUs (AMD EPYC, Intel Xeon).", "r²SCAN saddle search and single point, in our DFT code, 2 runs (169 atoms): 337 to 368 s each on 8 vCPUs (AMD EPYC 9755).", "single points in HSE06, DD-PBE0, HISS, with the search for lower states, in our DFT code, 4 runs (169 atoms): 43 to 66 s each on one H100.", "HSE06 saddle search and single point, in our DFT code, 2 runs (169 atoms): 34 to 38 s each on one H100.", "r²SCAN relaxation and single point, in our DFT code, 2 runs (169 atoms): 231 to 264 s each on 8 vCPUs (AMD EPYC 9755).", "HSE06 relaxation and single point, in our DFT code, 2 runs (169 atoms): 24 to 44 s each on one H100.", "the whole cell's rough r²SCAN force constants, by finite differences, in our DFT code, 4 runs (169 atoms): 212 to 243 s each on one H100.", "single points in r²SCAN, HSE06, DD-PBE0, HISS, with the search for lower states, in our DFT code, 2 runs (169 atoms): 44 to 49 s each on one H100."]}